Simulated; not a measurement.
{"material": "R3c LiNbO₃(11-20) on P-3m1 CaMg₂Bi₂(10-11)", "family": "junctions of semiconductors and insulators", "design": {"substrate": "CaMg2Bi2", "film": "LiNbO3", "fit": 1}, "method": "One abrupt interface between two stoichiometric slabs in vacuum, at 0 K, with the film strained to the substrate. Indices are on the axes of each space group's standard setting. Each crystal was relaxed beforehand in r²SCAN+rVV10 in VASP. The learned potential PET-MAD ranked its faces and endings, and with D3 chose the arrangement, and but for magnetic metals and some other magnets set the film's thinning and inner displacements and each slab's far face, which DFT holds as they are. r²SCAN+rVV10 in our DFT code (PAW, 480 eV, dipole correction) relaxed up to 6 Å on each side of the interface, and the same atoms of each slab alone, for up to three pairs of endings. The values are those of the pair with the highest work of separation less the cost of its two cuts, which is the potential's less what the bare slabs gain in DFT. That pair's bare film is then compared, by its shape, with a table, made once beforehand, of the substrates that this library's calculations relaxed for the same cut of its face. Here the most like of them lies clearly above the lowest in a cell that tiles this one, of those with no more paired anions. So the film is also started from that lowest slab, strained to fit, and relaxed and run in the same way as the search's. It ends 0.11 J/m² lower, so the work of separation, the film's bare levels and the dipole are that film's. The field that carries the film's band edges to the interface in the joined cell is still fitted with the search's own film. Band edges are those of the unstrained bulk crystals in HSE06, plus any spin–orbit shift, lined up by the atoms' potentials in each slab's middle, and followed to the interface along any field there. The spin–orbit shifts of CaMg₂Bi₂ are HSE06's own, on that build. They're how far the whole zone's edges move, against the mean potential, when the coupling is turned on. The spin–orbit shifts of LiNbO₃ are from r²SCAN in VASP.", "check_against_measurements": {"summary": "The valence offsets were compared with published measurements on 103 pairs, whatever face was measured, and the conduction offsets on 40, many of them derived from measured gaps. They were 0.91 and 0.93 eV off (root mean square). Half of the valence offsets were within 0.38 eV, but 19 missed by over 1 eV, and the worst by 3.9 eV. Sorted afterwards, those with a face that is said to be made neutral by a partly filled plane, or with a warning of a field, did no better than predicting no change, and those with a gap of over 6 eV were about 1.2 eV off. The work and the dipole are unchecked. About a fifth of the library was added after this comparison: most of its magnets, ordered alloys and semimetals, every crystal of over 24 atoms, and those with Pr, Nd or a noble gas.", "properties": {"valence offset": {"bar": "missed, with a mean error in a change of 0.92 eV, against a bar of 0.35 and 1.76 for predicting no change", "least_change_taken_as_resolved": "0.95 eV"}, "conduction offset": {"bar": "missed, with a mean error in a change of 0.70 eV, against a bar of 0.35 and 1.42 for predicting no change", "least_change_taken_as_resolved": "0.95 eV"}}}, "known_limit": "Our DFT code often warns that a k-mesh, which is shifted off Γ, lacks the crystal's symmetry. For 107 bulk crystals with that warning, the HSE06 gaps were within 0.1 eV of VASP's. Its effect on the slabs is untested.", "warnings": ["Nothing tests how far the two crystals would react in time, or whether this interface could be grown. Other faces, endings or oxygen contents can give very different values."], "caution": "Some of these results are doubtful; see the notes after them.", "substrate": {"formula": "CaMg2Bi2", "space_group": "P-3m1", "lattice_lengths_A": [4.734, 4.734, 7.651], "face": "(10-11)", "cells_in_the_ending": 1, "outer_planes_before_relaxing": "Mg, Bi at 0.7 Å, Ca at 1.1 Å, Bi at 1.4 Å", "on_the_relaxed_bare_face": "each element's outermost atom lies at a depth of 0.0 Å for Mg, 0.3 Å for Bi and 0.9 Å for Ca", "hse06_gap_eV": 0.5, "r2scan_rvv10_gap_without_spin_orbit_coupling_eV": 1.05, "spin_orbit_coupling_included": true, "bare_ionisation_energy_eV": 3.24, "bare_electron_affinity_eV": 2.74}, "film": {"formula": "LiNbO3", "space_group": "R3c", "lattice_lengths_A": [5.112, 5.112, 13.817], "face": "(11-20)", "cells_in_the_ending": 1, "outer_planes_before_relaxing": "O₂, O at 0.3 Å, Li₂Nb₂ at 1.0 Å, O₂ at 1.8 Å", "on_the_relaxed_bare_face": "each element's outermost atom lies at a depth of 0.0 Å for Li, 0.0 Å for O and 1.3 Å for Nb", "note": "The lattice lengths are the unstrained crystal's, and the bare levels the strained film's.", "hse06_gap_eV": 4.98, "r2scan_rvv10_gap_without_spin_orbit_coupling_eV": 4.02, "spin_orbit_coupling_included": true, "bare_ionisation_energy_eV": 8.65, "bare_electron_affinity_eV": 3.66}, "fit": "2 cells of LiNbO₃(11-20) on 2 of CaMg₂Bi₂(10-11), with [1-100] along [2-1-1-3], in 82.2 Å² and 230 atoms; the film is strained by +3.4% and −2.6% in the plane and +0.3% along its normal", "values": {"valence_offset_eV": null, "conduction_offset_eV": null, "work_of_separation_J_per_m2": 0.92, "shortest_distance_across_A": 1.98, "interface_dipole_eV": null, "alignment": null}, "standard_errors": {"valence_offset_eV": null, "conduction_offset_eV": null, "interface_dipole_eV": null}, "definitions": {"valence_offset_eV": "The film's valence edge less the substrate's.", "conduction_offset_eV": "The film's conduction edge less the substrate's.", "work_of_separation_J_per_m2": "The energy to part the interface into two relaxed slabs, with the film still strained.", "shortest_distance_across_A": "The shortest distance between an atom of the substrate and one of the film.", "interface_dipole_eV": "How far joining raises the film's levels against the substrate's, from where a common vacuum level puts them.", "standard_errors": "Rough allowances for tied endings, a field in a slab, charge in r²SCAN's bands or a semimetal's gap on the k-mesh. They aren't statistical, and leave out the method's own error."}, "search": ["the learned potential PET-MAD, with D3's dispersion, relaxed 32 placings of 2 pairs of endings, and has a work of separation of 1.21 J/m² for this one, against its own bare slabs", "CaMg₂Bi₂ ends, before relaxing and in one cell of its face, in Mg, Bi at 0.7 Å, Ca at 1.1 Å, Bi at 1.4 Å", "LiNbO₃ ends, before relaxing and in one cell of its face, in O₂, O at 0.3 Å, Li₂Nb₂ at 1.0 Å, O₂ at 1.8 Å"], "other_endings": null, "bonding": "shortest distance across 1.98 Å (O–Mg, the film's atom first); contacts within 1.17 times their covalent radii and 0.7 Å of both atoms' shortest: O–Mg 3.7 per nm² at 1.98–2.08 Å, O–Ca 2.4 per nm² at 2.27–2.28 Å, Li–Mg 1.2 per nm² at 2.74 Å, Nb–Bi 2.4 per nm² at 3.38–3.43 Å", "structure": {"cell_A": [[2.367, 8.68, 0.0], [-9.468, 0.0, 0.0], [0.0, 0.0, 60.48]], "symbols": "Mg Bi Ca Bi Mg Mg Bi Ca Bi Mg Mg Bi Ca Bi Mg Mg Bi Ca Bi Mg Mg Bi Ca Bi Mg Mg Bi Ca Bi Mg Mg Bi Ca Bi Mg Mg Bi Ca Bi Mg Mg Bi Ca Bi Mg Mg Bi Ca Bi Mg Mg Bi Ca Bi Mg Mg Bi Ca Bi Mg Mg Bi Ca Bi Mg Mg Bi Ca Bi Mg O O O Li Li Nb Nb O O O O O O Li Li Nb Nb O O O O O O Li Li Nb Nb O O O O O O Li Li Nb Nb O O O O O O Li Li Nb Nb O O O O O O Li Li Nb Nb O O O O O O Li Li Nb Nb O O O O O O Li Li Nb Nb O O O O O O Li Li Nb Nb O O O O O O Li Li Nb Nb O O O O O O Li Li Nb Nb O O O O O O Li Li Nb Nb O O O O O O Li Li Nb Nb O O O O O O Li Li Nb Nb O O O O O O Li Li Nb Nb O O O O O O Li Li Nb Nb O O O", "substrate_atoms": 70, "positions_from_the_learned_potential_A": [[-4.74, 2.02, 7.88], [-2.37, 3.54, 8.19], [-4.74, 5.81, 8.75], [-2.37, 8.03, 8.82], [-2.37, 0.82, 9.7], [-2.37, 3.85, 11.11], [-4.74, 5.39, 11.93], [-2.37, 7.7, 12.17], [-2.37, 1.27, 12.58], [-4.73, 2.79, 13.32], [-4.73, 5.82, 14.79], [-2.37, 7.34, 15.53], [-2.37, 0.93, 15.86], [-4.73, 3.21, 16.19], [-2.37, 4.73, 16.93], [-2.37, 7.76, 18.41], [-2.37, 0.6, 19.14], [-4.73, 2.87, 19.48], [-2.37, 5.14, 19.81], [-4.73, 6.67, 20.54], [-2.37, 1.01, 22.02], [-4.73, 2.53, 22.76], [-2.37, 4.81, 23.09], [-4.73, 7.08, 23.42], [-2.37, 8.6, 24.16], [-4.73, 2.95, 25.64], [-2.37, 4.47, 26.37], [-4.73, 6.74, 26.81], [-4.7, 0.34, 27.0], [-2.35, 1.86, 27.86], [-2.32, 4.97, 29.32], [-4.76, 6.46, 30.05], [-4.7, 0.02, 30.46], [-2.2, 2.32, 30.69], [-4.71, 3.74, 31.05], [-0.01, 2.02, 7.88], [-7.11, 3.54, 8.19], [-0.0, 5.81, 8.75], [-7.11, 8.03, 8.82], [-7.11, 0.82, 9.7], [-7.1, 3.85, 11.11], [-0.0, 5.39, 11.93], [-7.1, 7.7, 12.17], [-7.1, 1.27, 12.58], [0.0, 2.79, 13.32], [-0.0, 5.82, 14.79], [-7.1, 7.34, 15.53], [-7.1, 0.93, 15.86], [-0.0, 3.21, 16.19], [-7.1, 4.73, 16.93], [-7.1, 7.76, 18.41], [-7.1, 0.6, 19.14], [0.0, 2.87, 19.48], [-7.1, 5.14, 19.81], [0.0, 6.67, 20.54], [-7.1, 1.01, 22.02], [0.0, 2.53, 22.76], [-7.1, 4.81, 23.09], [-0.0, 7.08, 23.42], [-7.1, 8.6, 24.16], [-0.0, 2.95, 25.64], [-7.1, 4.47, 26.37], [-0.01, 6.73, 26.81], [-0.01, 0.34, 27.0], [-7.09, 1.83, 27.72], [-7.12, 4.96, 29.26], [-0.03, 6.47, 30.08], [2.35, 8.63, 30.39], [-7.06, 2.19, 30.5], [0.36, 3.93, 31.45], [-5.64, 6.01, 52.6], [-1.08, 7.0, 52.49], [-1.17, 4.28, 52.43], [-2.94, 6.95, 51.88], [0.09, 8.58, 51.89], [-0.16, 5.75, 51.58], [-2.56, 3.13, 51.73], [1.44, 6.91, 51.6], [-3.5, 5.11, 50.84], [-2.73, 8.43, 50.63], [-0.96, 6.1, 49.93], [-5.46, 7.15, 50.03], [-2.53, 0.25, 49.85], [-7.14, 6.53, 48.98], [-0.8, 4.23, 49.07], [-4.34, 5.47, 49.25], [-1.56, 7.85, 49.12], [-3.23, 6.83, 48.48], [-4.74, 0.8, 48.19], [-3.94, 4.0, 48.18], [-5.73, 6.24, 47.55], [-0.7, 7.31, 47.5], [-1.44, 4.7, 47.23], [-2.55, 6.54, 46.58], [-1.95, 0.03, 46.56], [0.28, 5.56, 46.59], [-2.67, 3.39, 46.55], [1.52, 6.87, 45.91], [-3.64, 5.15, 45.65], [-2.78, 8.41, 45.58], [-1.01, 6.23, 45.0], [-5.42, 7.31, 44.93], [-2.62, 0.36, 44.67], [-7.28, 6.54, 44.01], [-0.77, 4.37, 44.0], [-4.45, 5.56, 44.02], [-1.49, 7.73, 43.99], [-3.22, 6.87, 43.34], [-4.82, 0.81, 43.08], [-3.97, 4.07, 43.02], [-5.75, 6.23, 42.43], [-0.68, 7.31, 42.37], [-1.44, 4.7, 42.11], [-2.55, 6.54, 41.45], [-1.95, 0.03, 41.43], [0.28, 5.56, 41.46], [-2.67, 3.39, 41.43], [1.52, 6.87, 40.78], [-3.64, 5.15, 40.52], [-2.78, 8.41, 40.45], [-1.01, 6.23, 39.87], [-5.42, 7.31, 39.8], [-2.62, 0.36, 39.55], [-7.28, 6.54, 38.89], [-0.77, 4.37, 38.87], [-4.45, 5.56, 38.9], [-1.49, 7.73, 38.86], [-3.22, 6.87, 38.22], [-4.85, 0.79, 37.9], [-3.99, 4.03, 37.88], [-5.71, 6.27, 37.26], [-0.68, 7.31, 37.18], [-1.43, 4.68, 36.96], [-2.57, 6.47, 36.46], [-1.87, 0.08, 36.28], [0.23, 5.7, 36.36], [-2.68, 3.35, 36.31], [1.53, 6.9, 35.58], [-3.59, 5.13, 35.51], [-2.77, 8.27, 35.41], [-0.84, 6.16, 34.62], [-5.43, 7.28, 34.47], [-2.56, 0.29, 34.21], [-7.52, 6.76, 33.45], [-0.85, 4.32, 34.04], [-4.43, 5.56, 33.95], [-1.7, 7.81, 33.96], [-3.01, 6.45, 33.15], [-4.81, 0.28, 32.69], [-4.56, 3.99, 32.97], [-2.09, 1.67, 52.6], [-7.0, 2.67, 52.49], [-4.72, 8.62, 52.43], [0.61, 2.61, 51.88], [-5.83, 4.24, 51.89], [-6.07, 1.41, 51.58], [-6.11, 7.47, 51.73], [-4.48, 2.57, 51.6], [0.05, 0.77, 50.84], [0.82, 4.09, 50.63], [-6.88, 1.76, 49.93], [-1.91, 2.81, 50.03], [-6.08, 4.59, 49.85], [-3.59, 2.19, 48.98], [-4.35, 8.57, 49.07], [-0.79, 1.13, 49.25], [-7.47, 3.51, 49.12], [0.32, 2.49, 48.48], [1.17, 5.14, 48.19], [1.98, 8.34, 48.18], [-2.18, 1.9, 47.55], [-6.62, 2.97, 47.5], [-7.36, 0.36, 47.23], [-8.47, 2.2, 46.58], [-5.5, 4.37, 46.56], [-5.63, 1.22, 46.59], [-6.22, 7.73, 46.55], [-4.4, 2.53, 45.91], [-0.09, 0.81, 45.65], [0.77, 4.07, 45.58], [-6.93, 1.89, 45.0], [-1.87, 2.97, 44.93], [-6.17, 4.7, 44.67], [-3.73, 2.2, 44.01], [-6.69, 0.03, 44.0], [-0.9, 1.22, 44.02], [-7.41, 3.39, 43.99], [0.33, 2.53, 43.34], [1.09, 5.15, 43.08], [1.95, 8.41, 43.02], [-2.2, 1.89, 42.43], [-6.6, 2.97, 42.37], [-7.36, 0.36, 42.11], [-8.47, 2.2, 41.45], [-5.5, 4.37, 41.43], [-5.63, 1.22, 41.46], [-6.22, 7.73, 41.43], [-4.4, 2.53, 40.78], [-0.09, 0.81, 40.52], [0.77, 4.07, 40.45], [-6.93, 1.89, 39.87], [-1.87, 2.97, 39.8], [-6.17, 4.7, 39.55], [-3.73, 2.2, 38.89], [-6.69, 0.03, 38.87], [-0.9, 1.22, 38.9], [-7.41, 3.39, 38.86], [0.33, 2.53, 38.22], [1.14, 5.17, 37.9], [1.97, 8.43, 37.81], [-2.19, 1.85, 37.28], [-6.61, 2.92, 37.19], [-7.39, 0.35, 36.87], [-8.58, 2.13, 36.41], [-5.45, 4.37, 36.52], [-5.71, 1.32, 36.34], [-6.23, 7.69, 36.21], [-4.39, 2.47, 35.64], [-0.07, 0.83, 35.32], [0.7, 3.99, 35.43], [-6.81, 1.86, 34.54], [-2.01, 2.93, 34.63], [-6.18, 4.73, 34.88], [-3.93, 2.27, 33.69], [-6.79, 0.29, 33.38], [-0.84, 1.27, 33.71], [-7.44, 3.66, 34.1], [0.17, 2.79, 33.14], [-7.83, 4.89, 32.77], [2.16, 8.59, 32.66]], "relaxed_positions_A": [[-4.74, 2.02, 7.88], [-2.37, 3.54, 8.19], [-4.74, 5.81, 8.75], [-2.37, 8.03, 8.82], [-2.37, 0.82, 9.7], [-2.37, 3.85, 11.11], [-4.74, 5.39, 11.93], [-2.37, 7.7, 12.17], [-2.37, 1.27, 12.58], [-4.73, 2.79, 13.32], [-4.73, 5.82, 14.79], [-2.37, 7.34, 15.53], [-2.37, 0.93, 15.86], [-4.73, 3.21, 16.19], [-2.37, 4.73, 16.93], [-2.37, 7.76, 18.41], [-2.37, 0.6, 19.14], [-4.73, 2.87, 19.48], [-2.37, 5.14, 19.81], [-4.73, 6.67, 20.54], [-2.37, 1.01, 22.02], [-4.73, 2.53, 22.76], [-2.37, 4.81, 23.09], [-4.73, 7.08, 23.42], [-2.37, 8.6, 24.16], [-4.73, 2.95, 25.64], [-2.37, 4.47, 26.37], [-4.74, 6.74, 26.78], [-4.72, 0.35, 27.03], [-2.35, 1.87, 27.84], [-2.32, 5.01, 29.31], [-4.78, 6.45, 30.14], [-4.74, 0.04, 30.33], [-2.27, 2.32, 30.76], [-4.73, 3.74, 31.0], [-0.01, 2.02, 7.88], [-7.11, 3.54, 8.19], [-0.0, 5.81, 8.75], [-7.11, 8.03, 8.82], [-7.11, 0.82, 9.7], [-7.1, 3.85, 11.11], [-0.0, 5.39, 11.93], [-7.1, 7.7, 12.17], [-7.1, 1.27, 12.58], [0.0, 2.79, 13.32], [0.0, 5.82, 14.79], [-7.1, 7.34, 15.53], [-7.1, 0.93, 15.86], [0.0, 3.21, 16.19], [-7.1, 4.73, 16.93], [-7.1, 7.76, 18.41], [-7.1, 0.6, 19.14], [0.0, 2.87, 19.48], [-7.1, 5.14, 19.81], [0.0, 6.67, 20.54], [-7.1, 1.01, 22.02], [0.0, 2.53, 22.76], [-7.1, 4.81, 23.09], [0.0, 7.08, 23.42], [-7.1, 8.6, 24.16], [0.0, 2.95, 25.64], [-7.1, 4.47, 26.37], [-0.02, 6.75, 26.77], [-0.0, 0.34, 27.02], [-7.09, 1.85, 27.7], [-7.14, 5.01, 29.23], [-0.06, 6.53, 30.14], [2.36, 8.66, 30.29], [-7.07, 2.23, 30.58], [0.25, 3.9, 31.38], [-5.61, 5.98, 52.48], [-1.05, 6.97, 52.37], [-1.14, 4.25, 52.32], [-2.91, 6.92, 51.76], [0.12, 8.55, 51.78], [-0.13, 5.72, 51.46], [-2.54, 3.1, 51.61], [1.46, 6.88, 51.49], [-3.47, 5.08, 50.73], [-2.71, 8.4, 50.51], [-0.93, 6.07, 49.82], [-5.43, 7.12, 49.92], [-2.51, 0.21, 49.73], [-7.11, 6.5, 48.87], [-0.77, 4.2, 48.96], [-4.31, 5.44, 49.13], [-1.53, 7.82, 49.0], [-3.2, 6.8, 48.37], [-4.72, 0.77, 48.07], [-3.91, 3.97, 48.07], [-5.71, 6.21, 47.44], [-0.67, 7.27, 47.39], [-1.41, 4.67, 47.12], [-2.52, 6.51, 46.46], [-1.93, -0.01, 46.44], [0.31, 5.53, 46.47], [-2.65, 3.36, 46.44], [1.54, 6.84, 45.79], [-3.61, 5.11, 45.53], [-2.76, 8.37, 45.46], [-0.99, 6.2, 44.88], [-5.39, 7.28, 44.81], [-2.6, 0.33, 44.56], [-7.26, 6.51, 43.9], [-0.74, 4.33, 43.88], [-4.42, 5.53, 43.91], [-1.46, 7.7, 43.87], [-3.19, 6.84, 43.23], [-4.8, 0.78, 42.97], [-3.94, 4.03, 42.9], [-5.72, 6.2, 42.32], [-0.65, 7.28, 42.25], [-1.41, 4.67, 41.99], [-2.52, 6.51, 41.34], [-1.93, -0.01, 41.32], [0.31, 5.53, 41.34], [-2.65, 3.36, 41.31], [1.54, 6.84, 40.66], [-3.61, 5.11, 40.4], [-2.76, 8.37, 40.34], [-0.99, 6.2, 39.76], [-5.39, 7.28, 39.69], [-2.6, 0.33, 39.43], [-7.26, 6.51, 38.77], [-0.74, 4.33, 38.75], [-4.42, 5.53, 38.78], [-1.46, 7.7, 38.75], [-3.19, 6.84, 38.1], [-4.83, 0.76, 37.81], [-3.95, 4.01, 37.79], [-5.7, 6.25, 37.19], [-0.65, 7.26, 37.14], [-1.39, 4.63, 36.84], [-2.46, 6.4, 36.33], [-1.9, -0.02, 36.15], [0.35, 5.53, 36.18], [-2.63, 3.32, 36.18], [1.53, 6.91, 35.54], [-3.63, 5.05, 35.39], [-2.68, 8.24, 35.31], [-0.82, 6.1, 34.58], [-5.31, 7.3, 34.44], [-2.53, 0.2, 34.03], [-7.91, 6.78, 33.23], [-0.65, 4.25, 33.94], [-4.51, 5.56, 33.85], [-1.69, 7.74, 33.8], [-3.0, 6.3, 33.1], [-4.88, 0.2, 32.59], [-5.04, 3.89, 32.95], [-2.06, 1.64, 52.48], [-6.97, 2.63, 52.37], [-4.69, 8.59, 52.32], [0.64, 2.58, 51.76], [-5.8, 4.21, 51.78], [-6.05, 1.38, 51.46], [-6.09, 7.44, 51.61], [-4.45, 2.54, 51.49], [0.08, 0.74, 50.73], [0.85, 4.06, 50.51], [-6.85, 1.73, 49.82], [-1.88, 2.78, 49.92], [-6.06, 4.55, 49.73], [-3.56, 2.16, 48.87], [-4.32, 8.54, 48.96], [-0.76, 1.1, 49.13], [-7.45, 3.48, 49.0], [0.35, 2.46, 48.37], [1.2, 5.11, 48.07], [2.01, 8.31, 48.07], [-2.15, 1.87, 47.44], [-6.59, 2.93, 47.39], [-7.33, 0.33, 47.12], [-8.44, 2.17, 46.46], [-5.48, 4.33, 46.44], [-5.61, 1.19, 46.47], [-6.2, 7.7, 46.44], [-4.37, 2.5, 45.79], [-0.06, 0.78, 45.53], [0.79, 4.03, 45.46], [-6.9, 1.86, 44.88], [-1.84, 2.94, 44.81], [-6.15, 4.67, 44.56], [-3.71, 2.17, 43.9], [-6.66, -0.01, 43.88], [-0.87, 1.19, 43.91], [-7.38, 3.36, 43.87], [0.36, 2.5, 43.23], [1.12, 5.11, 42.97], [1.98, 8.37, 42.9], [-2.17, 1.86, 42.32], [-6.57, 2.94, 42.25], [-7.33, 0.33, 41.99], [-8.44, 2.17, 41.34], [-5.48, 4.33, 41.32], [-5.61, 1.19, 41.34], [-6.2, 7.7, 41.31], [-4.37, 2.5, 40.66], [-0.06, 0.78, 40.4], [0.79, 4.03, 40.34], [-6.9, 1.86, 39.76], [-1.84, 2.94, 39.69], [-6.15, 4.67, 39.43], [-3.71, 2.17, 38.77], [-6.66, -0.01, 38.75], [-0.87, 1.19, 38.78], [-7.38, 3.36, 38.75], [0.36, 2.5, 38.1], [1.15, 5.1, 37.84], [2.01, 8.39, 37.76], [-2.16, 1.83, 37.19], [-6.54, 2.89, 37.13], [-7.36, 0.31, 36.81], [-8.47, 2.18, 36.16], [-5.43, 4.34, 36.39], [-5.68, 1.25, 36.21], [-6.21, 7.68, 36.12], [-4.35, 2.42, 35.54], [-0.06, 0.76, 35.25], [0.86, 3.98, 35.27], [-6.8, 1.84, 34.53], [-1.93, 2.9, 34.52], [-6.25, 4.86, 34.81], [-3.93, 2.15, 33.54], [-6.85, 0.32, 33.24], [-0.78, 1.23, 33.59], [-7.12, 3.64, 33.7], [0.31, 2.68, 33.07], [-8.03, 4.92, 32.72], [2.23, 8.56, 32.56]], "largest_force_eV_per_A": 0.057}, "notes_on_the_results": {"warnings": ["Alone, the slab of LiNbO₃ has rearranged, moving an atom of O by 2.9 Å. Its bare levels are that slab's, and the work is measured against it.", "The joined cell is the search's own, and wasn't started again from the lower bare film, so it may not be the lowest. A lower one would have a higher work, and could have another line-up and dipole.", "The comparison with measurements had each search's own bare slabs and joined cell, so it doesn't test a work that is found this way.", "The comparison with measurements had no search of the whole zone, and took every spin–orbit shift from r²SCAN, so it doesn't test how the edges of CaMg₂Bi₂ and LiNbO₃ are found here."], "why_null": "Values of valence_offset_eV, conduction_offset_eV, interface_dipole_eV, alignment and other_endings that aren't known to be sound are left out."}, "run_times": ["structure search with the learned potential PET-MAD and D3 (230 atoms): 558 s on 16 vCPUs (Intel Xeon).", "r²SCAN+rVV10 potentials and edges of a bulk crystal in our DFT code, 2 runs (5 to 10 atoms): 5 to 6 s each on 16 vCPUs (AMD EPYC).", "HSE06 band edges of a bulk crystal in our DFT code, 2 runs (5 to 10 atoms): 9 to 15 s each on 16 vCPUs (AMD EPYC).", "r²SCAN+rVV10 relaxation of a slab in our DFT code, 5 runs (70 to 230 atoms): 52 to 1,040 s each on 16 vCPUs (AMD EPYC, Intel Xeon).", "r²SCAN+rVV10 single point of a slab in our DFT code, 5 runs (70 to 230 atoms): 67 to 298 s each on 16 vCPUs (AMD EPYC, Intel Xeon).", "r²SCAN+rVV10 relaxation of the film that starts from the table's slab in our DFT code (160 atoms): 374 s on 16 vCPUs (Intel Xeon).", "r²SCAN+rVV10 single point of the film that starts from the table's slab in our DFT code (160 atoms): 139 s on 16 vCPUs (Intel Xeon).", "HSE06 band edges of CaMg₂Bi₂, at listed points and over the zone, in our DFT code (5 atoms): 13 s on 16 vCPUs (AMD EPYC).", "HSE06 band edges of CaMg₂Bi₂ over the zone, without and with spin–orbit coupling, each started from r²SCAN, in our DFT code (5 atoms): 109 s on 16 vCPUs (Intel Xeon).", "HSE06 band edges of LiNbO₃, at listed points and over the zone, in our DFT code (10 atoms): 19 s on 16 vCPUs (AMD EPYC)."]}